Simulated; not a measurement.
{"series": "Reactions of Sb(N(CH3)2)3 in the gas: exchange at Sb–N(CH3)2", "what_changes": "the other molecule", "about": "These values are gathered from the members' own records, and the series may have further members that aren't given here. A pair of members is compared in the methods that have both. The methods disagree on it if two put it in opposite orders, each by more than any stated margin, and it's otherwise too close to tell if one is within that margin. Signs are counted likewise. A percentage is null where the mean size is within the margin. Agreement between methods doesn't show that they're right.", "quantities": [{"quantity": "the reaction's enthalpy at 298 K, in kJ/mol", "methods_and_checks": ["Single points in def2-TZVPD in PySCF, on ωB97X-D3(BJ) structures (or in a few cases ωB97X-V's) that the learned potential OrbMol-v2 proposed, with harmonic thermal terms. Each is one reaction of free molecules in the gas, which was listed by rule, and the pair may react faster in another way. Against measurements on small molecules, ωB97M-V missed three of our five marks. Its reaction enthalpies are off by 7 kJ/mol on average (8%) in 27 cases with no transition metal, which passed, and by 20 (24%) in 14 with one, which missed. Its 16 rates of abstraction are off threefold on average, which passed. Its 12 other rates are off twentyfold, and their changes between like cases by 106%, which missed. The worst are its only two of transition metals: Ti(NMe2)4 with NH3 is ten million times too slow, for no known reason, and Fe(CO)4 with H2, which changes spin, 20,000 times too fast. Its 20 activation energies are off by 7 kJ/mol (42%), which missed. In that order CCSD(T), which lacks that Ti case, is off by 6%, 16%, elevenfold, eightfold and 21%. Four more cases have no calculated rate. Nearly all the rates are of silanes and germanes, and none is of Mo, W, Ru, Rh or Ir, nor of an exchange between centres, a silylation, an addition to an oxo or a transfer of O."], "members": [{"member": "Sb(N(CH3)2)3 + Al(CH3)3 → Sb(N(CH3)2)2(CH3) + Al(N(CH3)2)(CH3)2", "note": "Its own record has doubts.", "ωB97M-V": -64.0, "PW6B95-D3(BJ)": -63.1, "PBE0-D3(BJ)": -62.7, "r²SCAN-D4": -62.6}, {"member": "Sb(N(CH3)2)3 + AlCl3 → Sb(N(CH3)2)2Cl + Al(N(CH3)2)Cl2", "note": "Its own record has doubts.", "ωB97M-V": -31.6, "PW6B95-D3(BJ)": -35.2, "PBE0-D3(BJ)": -33.6, "r²SCAN-D4": -33.7}, {"member": "Sb(N(CH3)2)3 + AlH3 → SbH(N(CH3)2)2 + AlH2(N(CH3)2)", "note": "Its own record has doubts.", "ωB97M-V": -83.8, "PW6B95-D3(BJ)": -84.3, "PBE0-D3(BJ)": -84.7, "r²SCAN-D4": -87.0}, {"member": "Sb(N(CH3)2)3 + BH3 → SbH(N(CH3)2)2 + BH2N(CH3)2", "note": "Its own record has doubts.", "ωB97M-V": -153.2, "PW6B95-D3(BJ)": -156.7, "PBE0-D3(BJ)": -157.6, "r²SCAN-D4": -154.9}, {"member": "Sb(N(CH3)2)3 + CH3OH → Sb(N(CH3)2)2(CH3O) + HN(CH3)2", "ωB97M-V": -32.5, "PW6B95-D3(BJ)": -33.8, "PBE0-D3(BJ)": -28.9, "r²SCAN-D4": -35.4}, {"member": "Sb(N(CH3)2)3 + HCOOH → Sb(N(CH3)2)2(HCOO) + HN(CH3)2", "ωB97M-V": -52.3, "PW6B95-D3(BJ)": -52.9, "PBE0-D3(BJ)": -47.3, "r²SCAN-D4": -54.5}, {"member": "Sb(N(CH3)2)3 + HCl → Sb(N(CH3)2)2Cl + HN(CH3)2", "ωB97M-V": -81.8, "PW6B95-D3(BJ)": -86.8, "PBE0-D3(BJ)": -85.5, "r²SCAN-D4": -86.0}, {"member": "Sb(N(CH3)2)3 + HI → Sb(N(CH3)2)2I + HN(CH3)2", "ωB97M-V": -96.4, "PW6B95-D3(BJ)": -107.1, "PBE0-D3(BJ)": -107.2, "r²SCAN-D4": -103.0}, {"member": "Sb(N(CH3)2)3 + N2H4 → Sb(N(CH3)2)2(NH2NH) + HN(CH3)2", "note": "Its own record has doubts.", "ωB97M-V": 0.4, "PW6B95-D3(BJ)": 2.8, "PBE0-D3(BJ)": 1.3, "r²SCAN-D4": -0.8}, {"member": "Sb(N(CH3)2)3 + Si2H6 → Sb(N(CH3)2)2(SiH3) + SiH3N(CH3)2", "ωB97M-V": -48.0, "PW6B95-D3(BJ)": -45.3, "PBE0-D3(BJ)": -43.5, "r²SCAN-D4": -39.4}, {"member": "Sb(N(CH3)2)3 + Si2H6 → SbH(N(CH3)2)2 + CH3N(CH3)SiH2SiH3", "ωB97M-V": -26.5, "PW6B95-D3(BJ)": -24.5, "PBE0-D3(BJ)": -26.0, "r²SCAN-D4": -22.3}, {"member": "Sb(N(CH3)2)3 + SiH2Cl2 → Sb(N(CH3)2)2Cl + SiH2ClN(CH3)2", "note": "Its own record has doubts.", "ωB97M-V": -62.1, "PW6B95-D3(BJ)": -64.3, "PBE0-D3(BJ)": -63.3, "r²SCAN-D4": -63.2}, {"member": "Sb(N(CH3)2)3 + SiH4 → Sb(N(CH3)2)2(SiH3) + HN(CH3)2", "ωB97M-V": 5.3, "PW6B95-D3(BJ)": -0.5, "PBE0-D3(BJ)": -7.7, "r²SCAN-D4": 3.8}, {"member": "Sb(N(CH3)2)3 + Zn(C2H5)2 → Sb(N(CH3)2)2(C2H5) + Zn(N(CH3)2)(C2H5)", "ωB97M-V": -7.0, "PW6B95-D3(BJ)": -6.0, "PBE0-D3(BJ)": -8.0, "r²SCAN-D4": -7.3}], "agreement": {"margin": 4.0, "all methods": {"on_each_member's_sign": {"agree": 12, "disagree": 1, "too_close_to_tell": 1}, "on_each_pair's_order": {"agree": 83, "disagree": 1, "too_close_to_tell": 7}}, "PW6B95-D3(BJ) against ωB97M-V": {"on_each_member's_sign": {"agree": 12, "disagree": 0, "too_close_to_tell": 2}, "on_each_pair's_order": {"agree": 87, "disagree": 0, "too_close_to_tell": 4}, "mean_difference": -1.73, "mean_absolute_difference_as_percent_of_the_mean_size": 5.7, "mean_absolute_difference_in_changes_between_members_as_percent_of_their_mean_size": 8.7}, "PBE0-D3(BJ) against ωB97M-V": {"on_each_member's_sign": {"agree": 12, "disagree": 1, "too_close_to_tell": 1}, "on_each_pair's_order": {"agree": 84, "disagree": 1, "too_close_to_tell": 6}, "mean_difference": -1.51, "mean_absolute_difference_as_percent_of_the_mean_size": 7.1, "mean_absolute_difference_in_changes_between_members_as_percent_of_their_mean_size": 11.9}, "r²SCAN-D4 against ωB97M-V": {"on_each_member's_sign": {"agree": 12, "disagree": 0, "too_close_to_tell": 2}, "on_each_pair's_order": {"agree": 87, "disagree": 0, "too_close_to_tell": 4}, "mean_difference": -0.914, "mean_absolute_difference_as_percent_of_the_mean_size": 5.5, "mean_absolute_difference_in_changes_between_members_as_percent_of_their_mean_size": 8.0}}}, {"quantity": "the enthalpy of the fastest path's highest saddle over the free reactants at 298 K, in kJ/mol", "methods_and_checks": ["Single points in def2-TZVPD in PySCF, on ωB97X-D3(BJ) structures (or in a few cases ωB97X-V's) that the learned potential OrbMol-v2 proposed, with harmonic thermal terms. Each is one reaction of free molecules in the gas, which was listed by rule, and the pair may react faster in another way. Against measurements on small molecules, ωB97M-V missed three of our five marks. Its reaction enthalpies are off by 7 kJ/mol on average (8%) in 27 cases with no transition metal, which passed, and by 20 (24%) in 14 with one, which missed. Its 16 rates of abstraction are off threefold on average, which passed. Its 12 other rates are off twentyfold, and their changes between like cases by 106%, which missed. The worst are its only two of transition metals: Ti(NMe2)4 with NH3 is ten million times too slow, for no known reason, and Fe(CO)4 with H2, which changes spin, 20,000 times too fast. Its 20 activation energies are off by 7 kJ/mol (42%), which missed. In that order CCSD(T), which lacks that Ti case, is off by 6%, 16%, elevenfold, eightfold and 21%. Four more cases have no calculated rate. Nearly all the rates are of silanes and germanes, and none is of Mo, W, Ru, Rh or Ir, nor of an exchange between centres, a silylation, an addition to an oxo or a transfer of O."], "members": [{"member": "Sb(N(CH3)2)3 + Al(CH3)3 → Sb(N(CH3)2)2(CH3) + Al(N(CH3)2)(CH3)2", "note": "Its own record has doubts.", "ωB97M-V": -14.6, "PW6B95-D3(BJ)": -25.1, "PBE0-D3(BJ)": -21.2, "r²SCAN-D4": -24.8}, {"member": "Sb(N(CH3)2)3 + AlH3 → SbH(N(CH3)2)2 + AlH2(N(CH3)2)", "note": "Its own record has doubts.", "ωB97M-V": -82.5, "PW6B95-D3(BJ)": -94.5, "PBE0-D3(BJ)": -95.8, "r²SCAN-D4": -99.4}, {"member": "Sb(N(CH3)2)3 + BH3 → SbH(N(CH3)2)2 + BH2N(CH3)2", "note": "Its own record has doubts.", "ωB97M-V": -101.9, "PW6B95-D3(BJ)": -112.1, "PBE0-D3(BJ)": -119.9, "r²SCAN-D4": -115.9}, {"member": "Sb(N(CH3)2)3 + CH3OH → Sb(N(CH3)2)2(CH3O) + HN(CH3)2", "ωB97M-V": 12.5, "PW6B95-D3(BJ)": 14.2, "PBE0-D3(BJ)": 4.2, "r²SCAN-D4": -3.8}, {"member": "Sb(N(CH3)2)3 + N2H4 → Sb(N(CH3)2)2(NH2NH) + HN(CH3)2", "note": "Its own record has doubts.", "ωB97M-V": 61.6, "PW6B95-D3(BJ)": 61.0, "PBE0-D3(BJ)": 51.0, "r²SCAN-D4": 43.5}, {"member": "Sb(N(CH3)2)3 + Si2H6 → SbH(N(CH3)2)2 + CH3N(CH3)SiH2SiH3", "ωB97M-V": 52.1, "PW6B95-D3(BJ)": 44.8, "PBE0-D3(BJ)": 41.6, "r²SCAN-D4": 44.4}, {"member": "Sb(N(CH3)2)3 + SiH2Cl2 → Sb(N(CH3)2)2Cl + SiH2ClN(CH3)2", "note": "Its own record has doubts.", "ωB97M-V": 6.0, "PW6B95-D3(BJ)": -0.3, "PBE0-D3(BJ)": 3.5, "r²SCAN-D4": 7.2}, {"member": "Sb(N(CH3)2)3 + SiH4 → Sb(N(CH3)2)2(SiH3) + HN(CH3)2", "ωB97M-V": 120.7, "PW6B95-D3(BJ)": 113.5, "PBE0-D3(BJ)": 96.7, "r²SCAN-D4": 101.5}, {"member": "Sb(N(CH3)2)3 + Zn(C2H5)2 → Sb(N(CH3)2)2(C2H5) + Zn(N(CH3)2)(C2H5)", "ωB97M-V": 40.9, "PW6B95-D3(BJ)": 35.6, "PBE0-D3(BJ)": 37.6, "r²SCAN-D4": 30.1}], "agreement": {"margin": 4.0, "all methods": {"on_each_member's_sign": {"agree": 7, "disagree": 0, "too_close_to_tell": 2}, "on_each_pair's_order": {"agree": 33, "disagree": 1, "too_close_to_tell": 2}}, "PW6B95-D3(BJ) against ωB97M-V": {"on_each_member's_sign": {"agree": 8, "disagree": 0, "too_close_to_tell": 1}, "on_each_pair's_order": {"agree": 36, "disagree": 0}, "mean_difference": -6.41, "mean_absolute_difference_as_percent_of_the_mean_size": 12.4, "mean_absolute_difference_in_changes_between_members_as_percent_of_their_mean_size": 6.4}, "PBE0-D3(BJ) against ωB97M-V": {"on_each_member's_sign": {"agree": 8, "disagree": 0, "too_close_to_tell": 1}, "on_each_pair's_order": {"agree": 34, "disagree": 0, "too_close_to_tell": 2}, "mean_difference": -10.8, "mean_absolute_difference_as_percent_of_the_mean_size": 19.7, "mean_absolute_difference_in_changes_between_members_as_percent_of_their_mean_size": 9.8}, "r²SCAN-D4 against ωB97M-V": {"on_each_member's_sign": {"agree": 8, "disagree": 0, "too_close_to_tell": 1}, "on_each_pair's_order": {"agree": 34, "disagree": 1, "too_close_to_tell": 1}, "mean_difference": -12.4, "mean_absolute_difference_as_percent_of_the_mean_size": 23.2, "mean_absolute_difference_in_changes_between_members_as_percent_of_their_mean_size": 8.8}}}]}